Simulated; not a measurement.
{"property": "ideal tensile strength", "host": "Mo", "host_structure": "bcc", "load": "tension along [1 0 0]", "guest": "Fe on 1 of 16 Mo sites", "cell": "Mo15Fe", "series": ["The ideal strength of bcc Mo in tension along [1 0 0], with a guest on 1 of 16 Mo sites", "The ideal strength of bcc Mo in tension along [1 0 0], by its share of Fe on Mo sites"], "definition": "The crystal is stretched along [1 0 0], which is z, with its atoms and the other five stresses relaxed. The x axis is along [0 1 0]. The guests form an ordered, neutral superlattice, whether or not so much would dissolve. Its planes of guests can set the peak, so a random solution's strength may be quite different. The ideal strength is the first peak of the true stress against the engineering strain, along a path that keeps the cell's periodicity and the symmetry that the load leaves. It is an upper bound for a crystal with no defects, and real ones usually fail far below it.", "method": "r²SCAN, PBEsol and RPBE each relaxed the crystal and followed its own path, in VASP 6.6.1 (a patched build), in a cell of 16 atoms with 432 k-points and Methfessel–Paxton smearing of 0.2 eV. All values are from plane waves to 600 eV and the PAW datasets Mo_sv_GW and Fe_sv_GW. Stresses were corrected for the basis's Pulay stress. An optimiser of ours relaxed whatever the load's symmetry leaves free, until what was left should change the stress by about 1% or 0.02 GPa, though a point, even the peak, can be some 6% high where the crystal is about to give way. The highest point was then nudged, within that symmetry, and relaxed again more tightly. A fall of under 2% or 0.12 GPa isn't counted as a peak. The peak is the highest calculated point, so its strain can be off by half a step, and its stress can be about 2% low. The runs had collinear spin, from a moment on the guest. With no load, the cell was also relaxed from a shake, which found nothing over 0.015 eV lower. The pure host's path, on its own usual k-mesh, was tested near its highest stress, and further back if it was unstable there. The test took the phonons by finite displacements (Phonopy), at the 32 wavevectors of a supercell of 32 atoms with 216 k-points, and long waves in every direction from the elastic constants under that stress. It misses instabilities at other wavevectors, and any that has healed by that strain. Wavevectors are in the conventional cell's reciprocal vectors. There is no spin–orbit coupling, zero-point motion or temperature.", "known_errors": "Values of this sort haven't been checked against measurements. In a sample of cases, a finer k-mesh with less smearing moved most peaks by under 1%, but several metals' by up to 7%. Where a curve pauses, the mesh can also decide whether that pause counts as the first peak, and so change the value severalfold. Single points in a second code, our DFT code, on the same structures gave most peak stresses within 2%, and all over 1 GPa within 6%. A metal's first slope is less certain than its peak. In tests of a metal with a guest, the finer mesh moved changes from the pure host of under 20% by up to 2 percentage points, so a smaller change means little.", "peak_stress_GPa": {"r2SCAN": 27.8, "PBEsol": 26.6, "RPBE": 24.2}, "agreement": "The methods span 3.6 GPa, or 14% of their mean size.", "strain_at_the_peak_percent": {"r2SCAN": 12.5, "PBEsol": 12.0, "RPBE": 12.5}, "how_the_path_ends": {"r2SCAN, PBEsol and RPBE": "The stress passes through a smooth peak."}, "earlier_instability": "Whether a distortion that the path forbids sets in earlier wasn't tested. In r²SCAN, in the pure host, no tested phonon or long wave is clearly unstable at a strain of 12.5%, where the stress is 100% of its highest.", "pure_host_peak_stress_on_the_same_k_points_GPa": {"r2SCAN": 31.6, "PBEsol": 30.1, "RPBE": 27.4}, "change_from_the_pure_host_percent": {"r2SCAN": -11.8, "PBEsol": -11.8, "RPBE": -11.7}, "agreement_on_the_change": "The methods agree on the sign. They span 0.1 percentage points, or 1% of their mean size.", "unstrained_crystal": {"space_group": "Pm-3m (221)", "conventional_cell_to_which_the_indices_refer_as_a_mean_over_the_supercell": {"r2SCAN": {"a_ang": 3.139}, "PBEsol": {"a_ang": 3.115}, "RPBE": {"a_ang": 3.162}}, "volume_that_the_guest_adds_good_to_about_1_r2SCAN_ang3": -2.9, "guest_moment_r2SCAN_muB": 2.81, "structure_r2SCAN": {"cell_ang": [[0.0, 6.278, 0.0], [6.278, 0.0, 0.0], [0.0, 0.0, -6.278]], "atoms_ang": ["Mo 1.568 4.710 -4.710", "Mo 4.710 1.568 -4.710", "Mo 0.000 0.000 -3.139", "Mo 1.568 1.568 -1.568", "Mo 3.139 0.000 0.000", "Mo 0.000 3.139 0.000", "Mo 1.568 1.568 -4.710", "Mo 3.139 3.139 -3.139", "Mo 4.710 1.568 -1.568", "Mo 1.568 4.710 -1.568", "Mo 3.139 3.139 0.000", "Mo 4.710 4.710 -4.710", "Mo 0.000 3.139 -3.139", "Mo 3.139 0.000 -3.139", "Mo 4.710 4.710 -1.568", "Fe 0.000 0.000 0.000"]}}, "path_r2SCAN": {"columns": ["strain_percent", "stress_GPa", "energy_meV_per_atom", "volume_change_percent", "strain_along_x_percent", "strain_along_y_percent", "the_Mo–Mo_bond_that_stretches_most_ang", "moment_muB_per_cell"], "rows": ["0.0 | 0.0 | 0.0 | 0.0 | 0.0 | 0.0 | 3.136 | 2.51", "1.0 | 3.67 | 1.7 | 0.5 | -0.3 | -0.3 | 3.169 | 2.53", "2.5 | 8.72 | 10.7 | 1.2 | -0.6 | -0.6 | 3.219 | 2.59", "5.0 | 16.1 | 40.3 | 2.4 | -1.3 | -1.3 | 3.301 | 2.77", "7.5 | 22.0 | 85.1 | 3.4 | -1.9 | -1.9 | 3.383 | 2.92", "10.0 | 26.3 | 141.2 | 4.3 | -2.6 | -2.6 | 3.465 | 3.03", "11.2 | 27.4 | 171.9 | 4.6 | -3.0 | -3.0 | 3.504 | 3.11", "12.5 | 27.8 | 203.2 | 4.9 | -3.4 | -3.4 | 3.537 | 3.21", "13.8 | 27.5 | 234.3 | 5.0 | -3.9 | -3.9 | 3.577 | 3.27", "15.0 | 26.7 | 264.2 | 5.0 | -4.5 | -4.5 | 3.586 | 3.32"]}, "path_PBEsol_strain_percent_and_stress_GPa": "0.0 -0.01; 1.0 3.63; 2.5 8.64; 5.0 15.9; 7.5 21.6; 10.0 25.5; 11.2 26.4; 12.0 26.6; 12.5 26.5; 13.1 25.9; 13.8 25.2; 15.0 23.5", "path_RPBE_strain_percent_and_stress_GPa": "0.0 -0.01; 1.0 3.28; 2.5 7.79; 5.0 14.3; 7.5 19.6; 10.0 23.1; 11.2 24.0; 12.5 24.2; 13.8 23.5; 15.0 22.1", "at_the_highest_stress_r2SCAN": {"space_group": "P4/mmm (123)", "stresses_xx_yy_zz_yz_xz_xy_GPa_tension_positive": [0.01, 0.01, 27.8, 0.0, 0.0, 0.0], "bonds_in_the_cell_with_their_lengths_unstrained_and_here_ang": ["4 Mo–Mo: 3.14 to 3.54", "10 Mo–Mo: 3.14 to 3.53", "2 Mo–Fe: 3.14 to 3.53", "8 Mo–Mo: 2.72 to 2.79", "40 Mo–Mo: 2.72 to 2.78", "8 Mo–Fe: 2.72 to 2.77", "8 Mo–Mo: 2.72 to 2.77", "8 Mo–Mo: 3.14 to 3.04", "12 Mo–Mo: 3.14 to 3.03", "4 Mo–Fe: 3.14 to 3.03", "8 Mo–Mo: 3.14 to 3.02"], "structure": {"cell_ang": [[0.0, 6.062, 0.0], [6.062, 0.0, 0.0], [0.0, 0.0, -7.063]], "atoms_ang": ["Mo 1.509 4.553 -5.295", "Mo 4.553 1.509 -5.295", "Mo 0.000 0.000 -3.532", "Mo 1.509 1.509 -1.769", "Mo 3.031 0.000 0.000", "Mo 0.000 3.031 0.000", "Mo 1.509 1.509 -5.295", "Mo 3.031 3.031 -3.532", "Mo 4.553 1.509 -1.769", "Mo 1.509 4.553 -1.769", "Mo 3.031 3.031 0.000", "Mo 4.553 4.553 -5.295", "Mo 0.000 3.031 -3.532", "Mo 3.031 0.000 -3.532", "Mo 4.553 4.553 -1.769", "Fe 0.000 0.000 0.000"]}}, "run_times": ["r²SCAN relaxation of the crystal, in VASP, 2 runs (1 atoms): 29 to 178 s each on 16 vCPUs (AMD EPYC).", "r²SCAN relaxations of the crystal with its guest, in VASP (16 atoms): 3,802 s on 32 vCPUs (Intel Xeon).", "r²SCAN relaxations along the path, in VASP, 7 runs (16 atoms): 1,266 to 3,384 s each on 32 vCPUs (AMD EPYC, Intel Xeon).", "r²SCAN relaxations along the path, in VASP, 2 runs (1 atoms): 404 to 839 s each on 16 vCPUs (AMD EPYC).", "r²SCAN phonons and stiffness of the unstrained crystal, in VASP (32 atoms): 2,504 s on 32 vCPUs (Intel Xeon).", "r²SCAN phonons and stiffness of the strained crystal, in VASP (32 atoms): 2,670 s on 32 vCPUs (Intel Xeon).", "PBEsol relaxation of the crystal, in VASP (16 atoms): 1,089 s on 32 vCPUs (Intel Xeon).", "PBEsol relaxations along the path, in VASP, 6 runs (16 atoms): 1,319 to 2,832 s each on 32 vCPUs (AMD EPYC).", "PBEsol relaxation of the crystal, in VASP (1 atoms): 20 s on 16 vCPUs (AMD EPYC).", "PBEsol relaxations along the path, in VASP (1 atoms): 135 s on 16 vCPUs (AMD EPYC).", "RPBE relaxation of the crystal, in VASP (16 atoms): 630 s on 32 vCPUs (Intel Xeon).", "RPBE relaxations along the path, in VASP, 5 runs (16 atoms): 1,257 to 2,542 s each on 32 vCPUs (AMD EPYC).", "RPBE relaxation of the crystal, in VASP (1 atoms): 20 s on 16 vCPUs (AMD EPYC).", "RPBE relaxations along the path, in VASP (1 atoms): 184 s on 16 vCPUs (AMD EPYC)."]}